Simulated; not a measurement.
{"property": "segregation of a dopant, solute or vacancy to a planar fault", "host": "InP", "host_structure": "zinc-blende", "fault": "antiphase boundary on (1 1 0)", "guest": "Ga on a site of In, neutral", "series": ["Guests on sites of In at the antiphase boundary on (1 1 0) in zinc-blende InP"], "definition": "A segregation energy is that of the cell with the guest at a site, less that with it at the reference, 7.3 Å from the fault's middle. A negative one means that the fault binds the guest. The two elements change places across the boundary, so that as built like atoms bond, as many of each. As the clean fault relaxed, its two sides moved 0.7 Å sideways from the ideal structure's. The record is for this charge alone, which needn't be the stable one.", "method": "r²SCAN, with plane waves and PAW, in a fixed periodic cell of 192 sites, in which the faults lie 17 Å apart and the guest 11.8 Å from its images. The learned potential PET-MAD, which knows no charge, relaxed 16 starts, with the guest or its neighbours pushed off each site. r²SCAN relaxed every atom, from each ideal site, shaken and without symmetry. The plane waves faded out smoothly about a cutoff of 360 eV, with Gaussian smearing of 0.01 eV, and energies are taken to zero width. The k-mesh was 2×2×1, shifted off Γ. The DFT code's search for lower electronic states ran on each final structure, and included magnetic ones. HSE06 and PBEsol repeated the main sites as single points on r²SCAN's structures, at 300 and 300 eV. The structures were scaled by 0.995 for PBEsol, which brings the pure host to that functional's own volume. There is no spin–orbit coupling, and no vibration or temperature. Neighbours are listed out to 3.12 Å, or to 1.22 times the nearest one's distance if that is more.", "known_errors": "No segregation energy has been checked against a measurement. Wider or longer cells moved ten guests' energies by 0.003 eV (3%) on average, and at most by 0.019. A search with about three times the starts, and harder shakes, changed one of 32 cases drawn at random by over 0.01 eV: an interstitial H, by 0.08. None of those guests had a lone pair.", "doubts": ["Some of these results are doubtful; see the notes after them."], "segregation_energy_on_the_site_nearest_the_fault's_middle_eV": {"r2SCAN": -0.049, "HSE06": -0.046, "PBEsol": -0.024}, "agreement": "The methods agree on the sign. They span 0.025, or 63% of their mean size.", "sites": [{"height_ang": -1.02, "segregation_energy_eV": {"r2SCAN": -0.049, "HSE06": -0.046, "PBEsol": -0.024}, "r2SCAN": {"without_the_guest": {"neighbours_ang": "1 P at 2.552, 2 P at 2.594, 1 In at 2.752", "bader_charge_e": 0.67}, "neighbours_ang": "1 P at 2.393, 2 P at 2.442, 1 In at 2.635", "move_off_the_site_ang": 0.03, "bader_charge_e": 0.62, "gap_on_a_mesh_that_misses_the_band_edges_eV": 1.54}}, {"height_ang": -3.08, "segregation_energy_eV": {"r2SCAN": 0.065, "HSE06": 0.064, "PBEsol": 0.058}, "r2SCAN": {"without_the_guest": {"neighbours_ang": "2 P at 2.554, 1 P at 2.573, 1 P at 2.616", "bader_charge_e": 0.97}, "neighbours_ang": "2 P at 2.401, 1 P at 2.419, 1 P at 2.475", "move_off_the_site_ang": 0.01, "bader_charge_e": 0.92, "gap_on_a_mesh_that_misses_the_band_edges_eV": 1.56}}, {"height_ang": -5.27, "segregation_energy_eV": {"r2SCAN": -0.052}, "r2SCAN": {"without_the_guest": {"neighbours_ang": "1 P at 2.545, 1 P at 2.551, 2 P at 2.558", "bader_charge_e": 0.97}, "neighbours_ang": "1 P at 2.386, 1 P at 2.397, 2 P at 2.410", "move_off_the_site_ang": 0.01, "bader_charge_e": 0.93, "gap_on_a_mesh_that_misses_the_band_edges_eV": 1.56}}, {"height_ang": -7.27, "role": "the reference", "stands_at_eV": 0.0, "r2SCAN": {"without_the_guest": {"neighbours_ang": "3 P at 2.559, 1 P at 2.564", "bader_charge_e": 0.97}, "neighbours_ang": "1 P at 2.404, 3 P at 2.409", "move_off_the_site_ang": 0.02, "bader_charge_e": 0.93, "gap_on_a_mesh_that_misses_the_band_edges_eV": 1.56}}], "relaxation_volume_at_the_reference_from_the_cell's_pressure_r2SCAN_ang3": -11.9, "clean_fault_r2SCAN": {"energy_mJ_per_m2": 469, "expansion_along_the_normal_ang": 0.007, "volume_for_each_site_ang3": 25.77}, "perfect_crystal_r2SCAN": {"space_group": "F-43m (216)", "unstrained_cell_to_which_the_indices_refer": {"a_ang": 5.907, "b_ang": 5.907, "c_ang": 5.907, "alpha": 90.0, "beta": 90.0, "gamma": 90.0}, "bulk_modulus_at_fixed_shape_and_sites_GPa": 68, "unstrained_gap_eV": 1.03}, "structures_r2SCAN": {"about": "The atoms are those nearest the guest, in Å from it, with z along the fault's normal.", "cell_ang": [[0.0, 11.814, 0.0], [-12.53, 0.0, 0.0], [0.0, 0.0, 33.429]], "at_a_height_of_-1.02_ang": ["Ga 0.000 0.000 0.000", "P 0.000 -1.261 -2.033", "P -1.985 1.421 0.030", "P 1.985 1.421 0.030", "In 0.000 -1.779 1.945", "P 2.063 2.449 2.001", "P -2.063 2.449 2.001", "In 2.071 -2.786 -2.025", "In -2.071 -2.786 -2.025", "In 4.156 -0.038 0.011", "In -4.156 -0.038 0.011", "In 0.000 0.115 -4.195", "In 2.068 3.050 -2.033", "In -2.068 3.050 -2.032", "P 0.000 -0.558 4.195", "P 2.063 -3.382 2.009", "P -2.062 -3.382 2.009", "In 0.000 4.019 2.040", "In -2.083 0.909 4.112", "In 2.084 0.909 4.112"], "at_the_reference": ["Ga 0.000 0.000 0.000", "P 0.000 -1.396 -1.957", "P -1.973 1.381 -0.060", "P 1.972 1.382 -0.059", "P 0.000 -1.385 1.972", "In -2.068 -2.915 1.985", "In 2.067 -2.915 1.986", "In -2.064 2.918 1.993", "In 2.064 2.919 1.994", "In 0.000 0.004 -4.106", "In 4.148 -0.002 0.016", "In -4.150 -0.002 0.016", "In 0.000 0.015 4.154", "In -2.066 2.917 -2.126", "In 2.065 2.917 -2.126", "In -2.069 -2.921 -2.122", "In 2.069 -2.921 -2.122"]}, "notes_on_the_results": {"doubts": ["The two farthest sites differ by 0.052 eV, or 80% of the largest energy near the fault, so the reference is that uncertain."]}, "run_times": ["r²SCAN relaxation of the perfect crystal, in the DFT code (2 atoms): 7 s on 8 vCPUs (AMD EPYC).", "a search of a boundary's structures on the learned potential PET-MAD (32 atoms): 33 s on 16 vCPUs (Intel Xeon).", "r²SCAN relaxation of a fault, with single points of it and of the perfect crystal, in the DFT code (32 atoms): 157 s on 16 vCPUs (AMD EPYC).", "a search of a guest's sites and forms on the learned potential PET-MAD (192 atoms): 45 s on 16 vCPUs (Intel Xeon).", "r²SCAN runs of the wide cell without a guest, in the DFT code, 2 runs (192 atoms): 31 to 101 s each on 16 vCPUs (AMD EPYC, Intel Xeon).", "r²SCAN relaxation and single point of a guest at one site, in the DFT code, 4 runs (192 atoms): 346 to 613 s each on 16 vCPUs (AMD EPYC, AMD EPYC 9755, Intel Xeon).", "HSE06 single points on r²SCAN's structures, in the DFT code (192 atoms): 1,098 s on 32 vCPUs (AMD EPYC).", "PBEsol search for the perfect crystal's volume, in the DFT code (2 atoms): 4 s on 8 vCPUs (AMD EPYC).", "PBEsol single points on r²SCAN's structures, in the DFT code, 3 runs (192 atoms): 127 to 301 s each on 16 vCPUs (AMD EPYC, AMD EPYC 9755, Intel Xeon)."]}